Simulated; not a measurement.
{"series": "Adsorption of HNEtMe on monoclinic HfO₂(-111)", "what_changes": "how the surface is ended", "about": "These values are gathered from the members' own records, and the series may have further members that aren't given here. A pair of members is compared in the methods that have both. The methods disagree on it if two put it in opposite orders, each by more than any stated margin, and it's otherwise too close to tell if one is within that margin. Signs are counted likewise. A percentage is null where the mean size is within the margin. Agreement between methods doesn't show that they're right.", "quantities": [{"quantity": "adsorption energy, in eV", "methods_and_checks": ["Plane-wave PAW DFT, with one adsorbate in a periodic slab's cell. A learned potential proposed the poses, r²SCAN+rVV10 relaxed the best, and the other functionals took its lowest structure, which they relaxed again on metals and left as it was elsewhere, so another form may be lower in them. Each value is for the lowest structure found in which the adsorbate stays whole, counted from the clean slab and the free adsorbate, and is negative for binding. A member that reacted in every start, or in effect in its lowest structure, is missing. Reactions weren't searched for and no barrier was calculated, so a member with no remark on a lower product may be only metastable too. Members can also differ in their cell, as each one's coverage shows, and unlike surfaces in their slab's thickness and in how fully they're ended."], "members": [{"member": "bare monoclinic HfO₂(-111)", "note": "0.8 per nm²; N bonded to the surface's Hf at 2.40 Å", "r²SCAN+rVV10": -1.69, "rev-vdW-DF2": -1.48, "RPBE-D3": -1.48, "HSE06-D3": -1.69, "ωB97M-V": -1.77}, {"member": "fluorinated monoclinic HfO₂(-111), with 18.3 F per nm²", "note": "0.8 per nm²; N bonded to the surface's Hf at 2.29 Å, with 2 Hf–O and 2 Hf–F bonds of the slab opened; counted from a metastable form of the clean slab; its class is unchecked against measurements", "r²SCAN+rVV10": -1.52, "rev-vdW-DF2": -1.41, "RPBE-D3": -1.5, "HSE06-D3": -1.5, "ωB97M-V": -1.59}, {"member": "hydroxylated monoclinic HfO₂(-111), with 2.3 terminal OH and 2.3 bridging OH per nm²", "note": "0.8 per nm²; N bonded to the surface's Hf at 2.44 Å, hydrogen-bonded; its class is unchecked against measurements", "r²SCAN+rVV10": -1.54, "rev-vdW-DF2": -1.33, "RPBE-D3": -1.34, "HSE06-D3": -1.55, "ωB97M-V": -1.61}], "agreement": {"margin": 0.05, "all methods": {"on_each_member's_sign": {"agree": 3, "disagree": 0}, "on_each_pair's_order": {"agree": 1, "disagree": 0, "too_close_to_tell": 2}}, "rev-vdW-DF2 against r²SCAN+rVV10": {"on_each_member's_sign": {"agree": 3, "disagree": 0}, "on_each_pair's_order": {"agree": 2, "disagree": 0, "too_close_to_tell": 1}, "mean_difference": 0.177, "mean_absolute_difference_as_percent_of_the_mean_size": 11.2, "mean_absolute_difference_in_changes_between_members_as_percent_of_their_mean_size": 58.8}, "RPBE-D3 against r²SCAN+rVV10": {"on_each_member's_sign": {"agree": 3, "disagree": 0}, "on_each_pair's_order": {"agree": 1, "disagree": 0, "too_close_to_tell": 2}, "mean_difference": 0.143, "mean_absolute_difference_as_percent_of_the_mean_size": 9.1, "mean_absolute_difference_in_changes_between_members_as_percent_of_their_mean_size": 111.8}, "HSE06-D3 against r²SCAN+rVV10": {"on_each_member's_sign": {"agree": 3, "disagree": 0}, "on_each_pair's_order": {"agree": 2, "disagree": 0, "too_close_to_tell": 1}, "mean_difference": 0.00333, "mean_absolute_difference_as_percent_of_the_mean_size": 0.6, "mean_absolute_difference_in_changes_between_members_as_percent_of_their_mean_size": 17.6}, "ωB97M-V against r²SCAN+rVV10": {"on_each_member's_sign": {"agree": 3, "disagree": 0}, "on_each_pair's_order": {"agree": 2, "disagree": 0, "too_close_to_tell": 1}, "mean_difference": -0.0733, "mean_absolute_difference_as_percent_of_the_mean_size": 4.6, "mean_absolute_difference_in_changes_between_members_as_percent_of_their_mean_size": 5.9}}}]}